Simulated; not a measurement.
{"formula": "RaSrTe2", "space_group": "R-3m", "property": "effective masses", "method": {"name": "r²SCAN+rVV10 without spin–orbit coupling or phonons, as the bare bands' conductivity masses, averaged over each edge's carriers at 300 K", "program": "The DFT code and BoltzTraP2 26.3.1", "known_error": "In our tests against HSE06 with spin–orbit coupling, r²SCAN's mean masses were 8% off for the electrons of 12 semiconductors and 13% off for the holes of nine, which were mostly too light."}, "notes": ["A carrier's mass is the harmonic mean over directions.", "The distance to the next band is the least at one k-point, among the states within 0.1 eV of the edge.", "Spin–orbit coupling on its heavy atoms can change the masses markedly.", "Coordinates of k are in the reciprocal axes of the conventional cell.", "The remaining notes are on the crystal's structure and ground state.", "Nearly all the compounds of Ra from which the hull is built are copies of like elements' compounds, so a missing competing phase is likelier than usual.", "The gap in r²SCAN+rVV10 is typically 20 to 30% too narrow, by our tests.", "With spin–orbit coupling a gap in r²SCAN+rVV10 is usually too narrow, so it needn't be nearer the real one than the gap without."], "values": {"electron_mass_mₑ": 0.38, "electron_masses_by_direction_mₑ": {"in the ab plane": 0.39, "along c": 0.38}, "electron_density_of_states_mass_mₑ": 0.95, "effective_density_of_conduction_states_at_300_K_per_cm3": 2.3e+19, "conduction_bottom_at": "zone-boundary point k = (0, 0.5, 1)", "distance_to_the_next_conduction_band_eV": 2.13, "hole_mass_mₑ": 0.75, "hole_masses_by_direction_mₑ": {"in the ab plane": 0.76, "along c": 0.71}, "hole_density_of_states_mass_mₑ": 0.93, "effective_density_of_valence_states_at_300_K_per_cm3": 2.2e+19, "valence_top_at": "Γ", "distance_to_the_next_valence_band_eV": 0.0}, "structure": {"cell": {"a": 4.9, "c": 24.118}, "sites": [["Ra", "3a", 0, 0, 0], ["Sr", "3b", 0, 0, 0.5], ["Te", "6c", 0, 0, 0.2432]], "relaxed_in": "r²SCAN+rVV10", "starting_structure": "a guess, made by putting other elements into another crystal's structure, with its cell estimated from like compounds, by learned potentials and a fit to DFT's volumes"}, "ground_state": {"method": "r²SCAN+rVV10", "program": "dft", "energy_above_hull_meV_per_atom": 16, "magnetic_order": "none"}, "run_times": {"this_property": ["r²SCAN+rVV10 single point with band energies, 2 runs (4 atoms, 64 k-points): 32 s (bands at 42 k-points) and 45 s (bands at 203 k-points) on 4 vCPUs (Intel Xeon).", "r²SCAN+rVV10 single point with band energies, 4 runs (4 atoms, 64 k-points): from 11 s (bands at 257 k-points) to 18 s (bands at 320 k-points) on 16 vCPUs (Intel Xeon), summing to 56 s.", "BoltzTraP2, band interpolation and Boltzmann transport (4 atoms, 4 bands, 714 irreducible k-points): 22 s on 4 vCPUs (AMD EPYC).", "Together these used 22 vCPU-minutes."]}}